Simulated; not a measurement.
{"formula": "Ra4AcIr3O12", "space_group": "C2/m", "property": "Bader charges", "method": {"name": "r²SCAN, with Bader's analysis of the density", "program": "our DFT code", "known_error": "In our tests on over 100 crystals, our DFT code's and VASP's mean charges of an element differed by 0.01 e in the median, and by about 0.3 e at most, in perchlorates, where our DFT code's match a calculation with all the electrons."}, "notes": ["Sites are numbered by element in the order of the structure's list, and are given only where an element's atoms differ by 0.05 e or more.", "A Bader charge is not an oxidation state: in a salt it's usually smaller, and in an alloy it also counts how the atoms share the space.", "Our own script averages the atoms' charges, and gives any maximum of the density on a bond between two like atoms of a non-metal or metalloid to those atoms.", "The values leave out spin–orbit coupling.", "The remaining notes are on the crystal's structure and ground state.", "Nearly all the compounds of Ra from which the hull is built are copies of like elements' compounds, so a missing competing phase is likelier than usual.", "The ground state's two gaps alone don't show whether spin–orbit coupling has inverted the bands.", "The magnetic orders were compared without spin–orbit coupling, which is strong on Ir, and can change which is lowest.", "r²SCAN can choose the wrong magnetic order, or give one to a crystal that really has none."], "caution": "The crystal's structure or ground state is in some doubt; see the notes after the results.", "values": {"mean_charges_e": {"Ra": 1.65, "Ac": 2.22, "Ir": 1.74, "O": -1.17}, "charges_of_unlike_sites_e": {"Ir1": 1.59, "Ir2": 1.82, "O1": -1.2, "O2": -1.11, "O3": -1.23, "O4": -1.13}, "mean_basin_volumes_Å3": {"Ra": 26.9, "Ac": 20.3, "Ir": 11.5, "O": 13.5}}, "structure": {"cell": {"a": 10.406, "b": 6.101, "c": 10.823, "beta": 109.09}, "sites": [["Ra", "4i", 0.1303, 0, 0.3918], ["Ra", "4i", 0.2778, 0, 0.8347], ["Ac", "2a", 0, 0, 0], ["Ir", "2d", 0, 0.5, 0.5], ["Ir", "4i", 0.4205, 0, 0.2529], ["O", "4i", 0.2335, 0, 0.1442], ["O", "4i", 0.3857, 0, 0.6201], ["O", "8j", 0.038, 0.2693, 0.853], ["O", "8j", 0.1126, 0.2649, 0.622]], "relaxed_in": "r²SCAN", "starting_structure": "a guess, made by putting other elements into another crystal's structure, with its cell estimated from like compounds, by learned potentials and a fit to DFT's volumes"}, "ground_state": {"method": "r²SCAN", "program": "our DFT code", "energy_above_hull_meV_per_atom": 0, "magnetic_order": "antiferromagnetic"}, "notes_on_the_results": {"notes": ["The remaining notes are on the crystal's structure and ground state.", "Without a U, the gap in r²SCAN of a compound with moments on an open d shell can be several times too narrow."]}, "run_times": {"this_property": ["Our DFT code, r²SCAN single point with Bader charges (20 atoms, 108 k-points, spin-polarised): 2.1 min on 16 vCPUs (Intel Xeon)."]}}